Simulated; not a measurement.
{"formula": "Y2PtSn2", "space_group": "C2/m", "property": "plasma frequency and Fermi velocity", "method": {"name": "r²SCAN", "program": "The DFT code and BoltzTraP2 26.3.1", "known_error": "In our tests on 28 metals, its plasma frequencies missed the measured ones by 13% in the median and were mostly too high, most of all in the magnets Fe and FeSn, at 1.7 and 2.6 times the measured."}, "notes": ["BoltzTraP2 interpolated the bands from 642 irreducible k-points. The sums over the Fermi surface are at 300 K, without spin–orbit coupling. The plasma frequency is Drude's, unscreened. All electrons are taken to have one mean free path λ, which isn't calculated. Correlations that make electrons heavier are left out.", "These are the figures of the magnetic order that is given, and can change much with that order."], "caution": "The crystal's structure or ground state is in some doubt; see the notes after the results.", "values": {"plasma_frequency_eV": 2.65, "rms_fermi_velocity_1e5_m_per_s": 3.5, "resistivity_times_mean_free_path_1e-16_ohm_m2": 27.7, "lowest_plasma_frequency_eV": 2.19, "highest_plasma_frequency_eV": 3.0, "resistivity_times_mean_free_path_along_best_axis_1e-16_ohm_m2": 23.8, "resistivity_times_mean_free_path_along_worst_axis_1e-16_ohm_m2": 37.4, "spin_polarisation_of_current_percent": 10}, "structure": {"cell": {"a": 10.93, "b": 4.51, "c": 11.018, "beta": 116.62}, "sites": [["Y", "4i", 0.0003, 0, 0.3278], ["Y", "4i", 0.1843, 0, 0.1222], ["Pt", "4i", 0.2789, 0, 0.6736], ["Sn", "4i", 0.3474, 0, 0.4505], ["Sn", "4i", 0.4661, 0, 0.115]], "relaxed_in": "r²SCAN", "starting_structure": "a guess, made by putting other elements into a known structure and scaling its cell"}, "ground_state": {"method": "r²SCAN", "program": "dft", "energy_above_hull_meV_per_atom": 33, "magnetic_order": "ferromagnetic", "kind_of_order_is_decided_in_this_method": false}, "notes_on_the_results": {"notes": ["The plasma frequency is 3.00 eV along b, 2.69 at 8° from a and 2.19 at 8° from the normal to the ab plane, with a root mean square of 2.65.", "The resistivity times λ is 23.8 × 10⁻¹⁶ Ω m² along b, 25.3 at 9° from a and 37.4 at 9° from the normal to the ab plane, with a harmonic mean of 27.7.", "The mean plasma frequency is 1.96 eV for the majority spin and 1.78 eV for the minority spin, which add in squares. In these sums the two spins have 0.35 and 0.19 states per eV and atom, with root-mean-square velocities of 3.22 and 3.96 × 10⁵ m/s. With one relaxation time, the current's spin polarisation is 10%, in favour of the majority spin.", "The remaining notes are on the crystal's structure and ground state.", "The magnetic order is undecided, since the lowest states are too close to rank with confidence. DFT often gives a metal weak moments that the real one lacks, so this one's may not be real."]}, "run_times": {"this_property": ["r²SCAN single point with band energies, 5 runs (10 atoms, 450 k-points, spin-polarised): from 46 s (bands at 86 k-points) to 73 s (bands at 320 k-points) on 16 vCPUs (AMD EPYC), summing to 5.3 min.", "BoltzTraP2, band interpolation and Boltzmann transport, 3 runs (10 atoms, 13 bands): from 5 s (86 irreducible k-points) to 8 s (642 irreducible k-points) on 4 vCPUs (Intel Xeon), summing to 19 s.", "Together these used 86 vCPU-minutes."]}}